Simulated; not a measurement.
{"material": "I4/mmm Hf₃Te₂(001) on P4₂/mnm TiO₂(100)", "family": "metals on semiconductors and insulators", "design": {"substrate": "TiO2", "film": "Hf3Te2", "fit": 1}, "method": "One abrupt interface between two stoichiometric slabs in vacuum, at 0 K, with the film strained to the substrate. Indices are on the axes of each space group's standard setting. Each crystal was relaxed beforehand in r²SCAN+rVV10 in VASP. The learned potential PET-MAD ranked its faces and endings, and with D3 chose the arrangement, and but for magnetic metals and some other magnets set the film's thinning and inner displacements and each slab's far face, which DFT holds as they are. r²SCAN+rVV10 in our DFT code (PAW, 480 eV, dipole correction) relaxed up to 6 Å on each side of the interface, and the same atoms of each slab alone, for up to three pairs of endings. The values are those of the pair with the highest work of separation less the cost of its two cuts, which is the potential's less what the bare slabs gain in DFT. Band edges are those of the unstrained bulk crystals in HSE06, plus any spin–orbit shift from r²SCAN in VASP, lined up by the atoms' potentials in each slab's middle, and followed to the interface along any field there.", "check_against_measurements": {"summary": "The barriers were compared with published measurements on 249 pairs, whatever face was measured and with a pair's two barriers related by its measured gap, and were 0.45 eV off for electrons and 0.53 for holes (root mean square), with the largest misses on wide gaps. Their differences between two substrates under one metal beat predicting none, though for electrons only narrowly without the gaps of over 5 eV, but those between two metals on one substrate didn't: they were 0.44 eV off against 0.38, though 70% of those measured at 0.2 eV or more had the right sign. The works were compared with those of 62 pairs, mostly from liquid drops on ceramics or glass and then raised by 28% (the median by which the solid metals' calculated surface energies exceed their liquids' measured surface tensions), and were 0.76 J/m² too high on average, most of all on nitrides, SiC and diamond, and their differences were worse than predicting none (1.04 against 0.54 J/m²). The dipole is unchecked. Where two metals' barriers were calculated to differ by 0.65 eV or more, the measured difference was typically a third of that, so a ranking of metals is the calculation's, and may not hold in real contacts. The 25 electron barriers that were calculated at 0.6 eV or less, with 1.5 eV or more for holes, were 0.5 eV too low on average. About a fifth of the library was added after this comparison: most of its magnets, ordered alloys and semimetals, every crystal of over 24 atoms, and those with Pr, Nd or a noble gas. Eleven electron barriers with those metals, seven of them Cr's, were then 0.77 eV off, or 0.43 without Cr on BN, which was 2.2 eV too low. Three more were stopped unfinished.", "properties": {"electron barrier": {"bar": "missed, with an error in a change of substrate of 0.63 eV, against a bar of 0.40 and 1.31 for predicting no change", "least_change_taken_as_resolved": "0.65 eV"}, "hole barrier": {"bar": "missed, with an error in a change of substrate of 0.80 eV, against a bar of 0.40 and 1.71 for predicting no change", "least_change_taken_as_resolved": "0.8 eV"}}, "failed": {"a barrier's change between two metals on one substrate": "an error of 0.44 eV, against a bar of 0.40 and 0.38 for predicting no change", "work of separation": "an error in a change of 1.04 J/m², against a bar of 0.45 and 0.54 for predicting no change"}}, "warnings": ["Nothing tests how far the two crystals would react in time, or whether this interface could be grown. Other faces, endings or oxygen contents can give very different values."], "caution": "Some of these results are doubtful; see the notes after them.", "substrate": {"formula": "TiO2", "space_group": "P4_2/mnm", "lattice_lengths_A": [4.587, 4.587, 2.957], "face": "(100)", "cells_in_the_ending": 1, "outer_planes_before_relaxing": "O, Ti at 0.9 Å, O at 1.8 Å, O at 2.3 Å", "on_the_relaxed_bare_face": "each element's outermost atom lies at a depth of 0.0 Å for O and 1.0 Å for Ti", "hse06_gap_eV": 3.37, "r2scan_rvv10_gap_without_spin_orbit_coupling_eV": 2.21, "spin_orbit_coupling_included": false, "bare_ionisation_energy_eV": 8.38, "bare_electron_affinity_eV": 5.0}, "film": {"formula": "Hf3Te2", "space_group": "I4/mmm", "lattice_lengths_A": [3.68, 3.68, 18.276], "face": "(001)", "cells_in_the_ending": 1, "outer_planes_before_relaxing": "Te, Hf at 1.3 Å", "on_the_relaxed_bare_face": "each element's outermost atom lies at a depth of 0.0 Å for Te and 1.4 Å for Hf", "note": "The lattice lengths are the unstrained crystal's, and the bare levels the strained film's.", "bare_work_function_eV": 4.09}, "fit": "5 cells of Hf₃Te₂(001) on 5 of TiO₂(100), with [1-10] along [01-1], in 67.8 Å² and 170 atoms; the film is strained by +4.9% and −4.5% in the plane and +0.6% along its normal", "values": {"electron_barrier_eV": 0.47, "hole_barrier_eV": 2.9, "work_of_separation_J_per_m2": 0.3, "shortest_distance_across_A": 3.07, "interface_dipole_eV": -1.38}, "standard_errors": {"electron_barrier_eV": 0.2, "hole_barrier_eV": 0.2, "interface_dipole_eV": 0.2}, "definitions": {"electron_barrier_eV": "The substrate's conduction edge less the Fermi level.", "hole_barrier_eV": "The Fermi level less the substrate's valence edge.", "work_of_separation_J_per_m2": "The energy to part the interface into two relaxed slabs, with the film still strained.", "shortest_distance_across_A": "The shortest distance between an atom of the substrate and one of the film.", "interface_dipole_eV": "How far joining raises the film's levels against the substrate's, from where a common vacuum level puts them.", "standard_errors": "Rough allowances for tied endings, a field in a slab, charge in r²SCAN's bands or a semimetal's gap on the k-mesh. They aren't statistical, and leave out the method's own error."}, "search": ["the learned potential PET-MAD, with D3's dispersion, relaxed 32 placings, and has a work of separation of 0.47 J/m² for this one", "TiO₂ ends, before relaxing and in one cell of its face, in O, Ti at 0.9 Å, O at 1.8 Å, O at 2.3 Å", "Hf₃Te₂ ends, before relaxing and in one cell of its face, in Te, Hf at 1.3 Å"], "other_endings": [], "bonding": "shortest distance across 3.07 Å (Te–O, the film's atom first); contacts within 1.17 times their covalent radii and 0.7 Å of both atoms' shortest: none", "structure": {"cell_A": [[2.957, 4.587, 0.0], [-11.83, 4.587, 0.0], [0.0, 0.0, 50.4]], "symbols": "O Ti O O Ti O O Ti O O Ti O O Ti O O Ti O O Ti O O Ti O O Ti O O Ti O O Ti O O Ti O O Ti O O Ti O O Ti O O Ti O O Ti O O Ti O O Ti O O Ti O O Ti O O Ti O O Ti O O Ti O O Ti O O Ti O O Ti O O Ti O O Ti O O Ti O O Ti O O Ti O O Ti O O Ti O O Ti O O Ti O O Ti O O Ti O O Ti O O Ti O Te Hf Hf Hf Te Te Hf Hf Hf Te Te Hf Hf Hf Te Te Hf Hf Hf Te Te Hf Hf Hf Te Te Hf Hf Hf Te Te Hf Hf Hf Te Te Hf Hf Hf Te Te Hf Hf Hf Te Te Hf Hf Hf Te", "substrate_atoms": 120, "positions_from_the_learned_potential_A": [[-8.87, 6.3, 7.21], [-7.4, 6.8, 8.19], [-8.87, 8.0, 8.97], [-7.39, 5.59, 9.56], [-8.88, 4.55, 10.43], [-7.39, 8.33, 11.33], [-8.87, 6.04, 11.84], [-7.39, 6.88, 12.74], [-8.87, 7.78, 13.64], [-7.39, 5.49, 14.14], [-8.87, 4.59, 15.04], [-7.39, 8.28, 15.94], [-8.87, 5.98, 16.43], [-7.39, 6.88, 17.33], [-8.87, 7.78, 18.23], [-7.39, 5.49, 18.73], [-8.87, 4.59, 19.63], [-7.39, 8.34, 20.56], [-8.87, 6.04, 21.06], [-7.39, 6.87, 21.92], [-8.87, 7.89, 22.85], [-7.4, 5.71, 23.41], [-8.87, 4.53, 24.16], [-10.34, 4.08, 25.2], [-5.92, 6.3, 7.21], [-4.44, 6.8, 8.19], [-5.91, 8.0, 8.97], [-4.44, 5.59, 9.56], [-5.92, 4.55, 10.43], [-7.39, 3.74, 11.33], [-5.91, 6.04, 11.84], [-4.44, 6.88, 12.74], [-5.91, 7.78, 13.64], [-4.44, 5.49, 14.14], [-5.91, 4.59, 15.04], [-7.39, 3.69, 15.94], [-5.91, 5.98, 16.43], [-4.44, 6.88, 17.33], [-5.91, 7.78, 18.23], [-4.44, 5.49, 18.73], [-5.91, 4.59, 19.63], [-7.4, 3.75, 20.55], [-5.92, 6.03, 21.07], [-4.43, 6.86, 21.92], [-5.92, 7.89, 22.83], [-4.43, 5.71, 23.41], [-5.91, 4.52, 24.15], [-7.38, 4.01, 25.16], [-2.96, 6.3, 7.21], [-4.44, 2.21, 8.19], [-5.91, 3.41, 8.97], [-1.48, 5.59, 9.56], [-2.97, 4.55, 10.43], [-4.44, 3.74, 11.33], [-2.96, 6.04, 11.84], [-4.44, 2.29, 12.74], [-5.91, 3.19, 13.64], [-1.48, 5.49, 14.14], [-2.96, 4.59, 15.04], [-4.44, 3.69, 15.94], [-2.96, 5.98, 16.43], [-4.44, 2.29, 17.33], [-5.91, 3.19, 18.23], [-1.48, 5.49, 18.73], [-2.96, 4.59, 19.63], [-4.44, 3.75, 20.55], [-2.96, 6.03, 21.06], [-4.43, 2.27, 21.91], [-5.91, 3.3, 22.81], [-1.48, 5.71, 23.4], [-2.96, 4.52, 24.16], [-4.44, 4.0, 25.16], [-0.0, 1.71, 7.21], [-10.35, 6.8, 8.19], [0.0, 3.41, 8.97], [-10.35, 5.59, 9.56], [-8.88, 9.14, 10.43], [1.48, 3.74, 11.33], [0.0, 1.45, 11.84], [1.48, 2.29, 12.74], [0.0, 3.19, 13.64], [-10.35, 5.49, 14.14], [0.0, 0.0, 15.04], [1.48, 3.69, 15.94], [-0.0, 1.4, 16.43], [1.48, 2.29, 17.33], [0.0, 3.19, 18.23], [-10.35, 5.49, 18.73], [0.0, 0.0, 19.63], [1.48, 3.76, 20.56], [0.0, 1.46, 21.06], [-10.35, 6.87, 21.93], [-0.0, 3.3, 22.85], [-10.36, 5.71, 23.4], [-8.87, 9.13, 24.18], [1.48, 4.09, 25.22], [-2.96, 1.71, 7.21], [-1.48, 2.21, 8.19], [-2.95, 3.41, 8.97], [-1.48, 1.0, 9.56], [-0.01, 4.55, 10.43], [-1.48, 3.74, 11.33], [-2.96, 1.45, 11.84], [-1.48, 2.29, 12.74], [-2.96, 3.19, 13.64], [-1.48, 0.9, 14.14], [0.0, 4.59, 15.04], [-1.48, 3.69, 15.94], [-2.96, 1.4, 16.43], [-1.48, 2.29, 17.33], [-2.96, 3.19, 18.23], [-1.48, 0.9, 18.73], [0.0, 4.59, 19.63], [-1.48, 3.75, 20.56], [-2.95, 1.45, 21.06], [-1.47, 2.28, 21.93], [-2.96, 3.3, 22.83], [-1.48, 1.12, 23.4], [-0.01, 4.54, 24.18], [-1.49, 4.07, 25.21], [-6.61, 6.75, 43.19], [-8.09, 4.45, 41.84], [-6.61, 6.74, 40.17], [-8.09, 4.45, 38.48], [-6.61, 6.74, 37.14], [-8.09, 4.45, 34.02], [-6.61, 6.75, 32.68], [-8.09, 4.45, 31.02], [-6.61, 6.75, 29.33], [-8.1, 4.45, 28.03], [1.08, 4.91, 43.19], [-0.4, 2.62, 41.84], [1.08, 4.91, 40.17], [-0.4, 2.61, 38.48], [1.08, 4.91, 37.14], [-0.4, 2.62, 34.02], [1.08, 4.91, 32.68], [-0.41, 2.62, 30.99], [1.08, 4.91, 29.27], [-0.39, 2.61, 27.94], [-10.15, 5.83, 43.19], [-8.68, 8.12, 41.84], [-10.16, 5.83, 40.17], [-8.68, 8.12, 38.48], [-10.16, 5.83, 37.14], [-8.68, 8.12, 34.02], [-10.16, 5.83, 32.68], [-8.69, 8.12, 31.01], [-10.17, 5.82, 29.32], [-8.68, 8.1, 28.0], [-6.01, 3.08, 43.19], [-4.54, 5.37, 41.84], [-6.02, 3.07, 40.17], [-4.54, 5.37, 38.48], [-6.02, 3.07, 37.14], [-4.54, 5.37, 34.02], [-6.02, 3.08, 32.68], [-4.52, 5.37, 31.0], [-6.01, 3.09, 29.3], [-4.54, 5.4, 27.98], [-2.47, 3.99, 43.19], [-3.95, 1.7, 41.84], [-2.47, 3.99, 40.17], [-3.95, 1.7, 38.48], [-2.47, 3.99, 37.14], [-3.95, 1.7, 34.02], [-2.47, 3.99, 32.68], [-3.94, 1.7, 30.98], [-2.46, 4.01, 29.26], [-3.94, 1.73, 27.92]], "relaxed_positions_A": [[-8.87, 6.3, 7.21], [-7.4, 6.8, 8.19], [-8.87, 8.0, 8.97], [-7.39, 5.59, 9.56], [-8.88, 4.55, 10.43], [-7.39, 8.33, 11.33], [-8.87, 6.04, 11.84], [-7.39, 6.88, 12.74], [-8.87, 7.78, 13.64], [-7.39, 5.49, 14.14], [-8.87, 4.59, 15.04], [-7.39, 8.28, 15.94], [-8.87, 5.98, 16.43], [-7.39, 6.88, 17.33], [-8.87, 7.78, 18.23], [-7.39, 5.49, 18.73], [-8.87, 4.59, 19.63], [-7.39, 8.32, 20.54], [-8.87, 6.02, 21.05], [-7.39, 6.86, 21.93], [-8.87, 7.89, 22.82], [-7.4, 5.7, 23.4], [-8.87, 4.52, 24.16], [-10.34, 4.04, 25.17], [-5.92, 6.3, 7.21], [-4.44, 6.8, 8.19], [-5.91, 8.0, 8.97], [-4.44, 5.59, 9.56], [-5.92, 4.55, 10.43], [-7.39, 3.74, 11.33], [-5.91, 6.04, 11.84], [-4.44, 6.88, 12.74], [-5.91, 7.78, 13.64], [-4.44, 5.49, 14.14], [-5.91, 4.59, 15.04], [-7.39, 3.69, 15.94], [-5.91, 5.98, 16.43], [-4.44, 6.88, 17.33], [-5.91, 7.78, 18.23], [-4.44, 5.49, 18.73], [-5.91, 4.59, 19.63], [-7.4, 3.72, 20.53], [-5.92, 6.01, 21.05], [-4.43, 6.86, 21.93], [-5.92, 7.89, 22.81], [-4.43, 5.7, 23.41], [-5.91, 4.51, 24.15], [-7.39, 3.99, 25.14], [-2.96, 6.3, 7.21], [-4.44, 2.21, 8.19], [-5.91, 3.41, 8.97], [-1.48, 5.59, 9.56], [-2.97, 4.55, 10.43], [-4.44, 3.74, 11.33], [-2.96, 6.04, 11.84], [-4.44, 2.29, 12.74], [-5.91, 3.19, 13.64], [-1.48, 5.49, 14.14], [-2.96, 4.59, 15.04], [-4.44, 3.69, 15.94], [-2.96, 5.98, 16.43], [-4.44, 2.29, 17.33], [-5.91, 3.19, 18.23], [-1.48, 5.49, 18.73], [-2.96, 4.59, 19.63], [-4.44, 3.73, 20.53], [-2.96, 6.01, 21.05], [-4.43, 2.27, 21.92], [-5.91, 3.3, 22.8], [-1.47, 5.7, 23.39], [-2.96, 4.51, 24.17], [-4.44, 3.98, 25.14], [-0.0, 1.71, 7.21], [-10.35, 6.8, 8.19], [0.0, 3.41, 8.97], [-10.35, 5.59, 9.56], [-8.88, 9.14, 10.43], [1.48, 3.74, 11.33], [0.0, 1.45, 11.84], [1.48, 2.29, 12.74], [0.0, 3.19, 13.64], [-10.35, 5.49, 14.14], [0.0, 0.0, 15.04], [1.48, 3.69, 15.94], [0.0, 1.4, 16.43], [1.48, 2.29, 17.33], [0.0, 3.19, 18.23], [-10.35, 5.49, 18.73], [0.0, 0.0, 19.63], [1.48, 3.73, 20.54], [0.0, 1.44, 21.05], [-10.35, 6.87, 21.93], [0.0, 3.3, 22.83], [-10.35, 5.7, 23.39], [-8.87, 9.12, 24.17], [1.48, 4.05, 25.19], [-2.96, 1.71, 7.21], [-1.48, 2.21, 8.19], [-2.95, 3.41, 8.97], [-1.48, 1.0, 9.56], [-0.01, 4.55, 10.43], [-1.48, 3.74, 11.33], [-2.96, 1.45, 11.84], [-1.48, 2.29, 12.74], [-2.96, 3.19, 13.64], [-1.48, 0.9, 14.14], [0.0, 4.59, 15.04], [-1.48, 3.69, 15.94], [-2.96, 1.4, 16.43], [-1.48, 2.29, 17.33], [-2.96, 3.19, 18.23], [-1.48, 0.9, 18.73], [0.0, 4.59, 19.63], [-1.48, 3.73, 20.54], [-2.95, 1.43, 21.05], [-1.47, 2.28, 21.93], [-2.95, 3.3, 22.81], [-1.48, 1.11, 23.39], [-0.0, 4.53, 24.18], [-1.48, 4.04, 25.18], [-6.61, 6.76, 43.29], [-8.09, 4.46, 41.95], [-6.62, 6.75, 40.27], [-8.09, 4.46, 38.58], [-6.62, 6.75, 37.24], [-8.09, 4.46, 34.13], [-6.61, 6.76, 32.79], [-8.09, 4.46, 31.1], [-6.61, 6.76, 29.41], [-8.11, 4.46, 28.09], [1.08, 4.92, 43.29], [-0.4, 2.63, 41.95], [1.07, 4.92, 40.27], [-0.41, 2.62, 38.58], [1.07, 4.92, 37.24], [-0.41, 2.63, 34.13], [1.07, 4.92, 32.79], [-0.42, 2.62, 31.08], [1.07, 4.91, 29.37], [-0.39, 2.62, 28.02], [-10.16, 5.84, 43.29], [-8.68, 8.13, 41.95], [-10.16, 5.83, 40.27], [-8.69, 8.13, 38.58], [-10.17, 5.84, 37.24], [-8.69, 8.13, 34.13], [-10.16, 5.84, 32.79], [-8.7, 8.12, 31.1], [-10.18, 5.83, 29.41], [-8.68, 8.11, 28.07], [-6.02, 3.09, 43.29], [-4.54, 5.38, 41.95], [-6.02, 3.08, 40.27], [-4.55, 5.38, 38.58], [-6.03, 3.08, 37.24], [-4.55, 5.38, 34.13], [-6.02, 3.09, 32.79], [-4.52, 5.39, 31.09], [-6.01, 3.1, 29.38], [-4.55, 5.4, 28.04], [-2.47, 4.0, 43.29], [-3.95, 1.71, 41.95], [-2.47, 4.0, 40.27], [-3.95, 1.71, 38.58], [-2.48, 4.0, 37.24], [-3.95, 1.71, 34.13], [-2.47, 4.0, 32.79], [-3.95, 1.72, 31.07], [-2.47, 4.01, 29.35], [-3.95, 1.73, 28.0]], "largest_force_eV_per_A": 0.024}, "notes_on_the_results": {"known_limit": "Against measurements of liquid metals on crystals with a gap, this method's works of separation did worse than predicting no change. They are those of ideal, clean faces, and can be many times the measured ones, above all on diamond, SiC and nitrides. ", "warnings": ["The Fermi level has reached r²SCAN's own conduction band, whose carriers hold it back, so the barriers are less sure. The edges are read just behind the relaxed atoms."]}, "run_times": ["structure search with the learned potential PET-MAD and D3 (170 atoms): 170 s on 16 vCPUs (Intel Xeon).", "r²SCAN+rVV10 potentials and edges of a bulk crystal in our DFT code (6 atoms): 4 s on 16 vCPUs (AMD EPYC).", "HSE06 band edges of a bulk crystal in our DFT code (6 atoms): 6 s on 16 vCPUs (AMD EPYC).", "r²SCAN+rVV10 relaxation of a slab in our DFT code, 3 runs (50 to 170 atoms): 105 to 751 s each on 16 vCPUs (Intel Xeon).", "r²SCAN+rVV10 single point of a slab in our DFT code (170 atoms): 376 s on 60 vCPUs (Intel Xeon).", "r²SCAN+rVV10 single point of a slab in our DFT code, 2 runs (50 to 120 atoms): 118 to 150 s each on 16 vCPUs (Intel Xeon)."]}